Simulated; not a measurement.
{"material": "P4/nmm TmOI(001) on Fd-3m MgSc₂S₄(100)", "family": "junctions of semiconductors and insulators", "design": {"substrate": "MgSc2S4", "film": "TmOI", "fit": 1}, "method": "One abrupt interface between two stoichiometric slabs in vacuum, at 0 K, with the film strained to the substrate. Indices are on the axes of each space group's standard setting. Each crystal was relaxed beforehand in r²SCAN+rVV10 in VASP. The learned potential PET-MAD ranked its faces and endings, and with D3 chose the arrangement, and but for magnetic metals and some other magnets set the film's thinning and inner displacements and each slab's far face, which DFT holds as they are. r²SCAN+rVV10 in our DFT code (PAW, 480 eV, dipole correction) relaxed up to 6 Å on each side of the interface, and the same atoms of each slab alone, for up to three pairs of endings. The values are those of the pair with the highest work of separation less the cost of its two cuts, which is the potential's less what the bare slabs gain in DFT. Band edges are those of the unstrained bulk crystals in HSE06, plus any spin–orbit shift from r²SCAN in VASP, lined up by the atoms' potentials in each slab's middle, and followed to the interface along any field there.", "check_against_measurements": {"summary": "The valence offsets were compared with published measurements on 103 pairs, whatever face was measured, and the conduction offsets on 40, many of them derived from measured gaps. They were 0.91 and 0.93 eV off (root mean square). Half of the valence offsets were within 0.38 eV, but 19 missed by over 1 eV, and the worst by 3.9 eV. Sorted afterwards, those with a face that is said to be made neutral by a partly filled plane, or with a warning of a field, did no better than predicting no change, and those with a gap of over 6 eV were about 1.2 eV off. The work and the dipole are unchecked. About a fifth of the library was added after this comparison: most of its magnets, ordered alloys and semimetals, every crystal of over 24 atoms, and those with Pr, Nd or a noble gas.", "properties": {"valence offset": {"bar": "missed, with a mean error in a change of 0.92 eV, against a bar of 0.35 and 1.76 for predicting no change", "least_change_taken_as_resolved": "0.95 eV"}, "conduction offset": {"bar": "missed, with a mean error in a change of 0.70 eV, against a bar of 0.35 and 1.42 for predicting no change", "least_change_taken_as_resolved": "0.95 eV"}}}, "known_limit": "Where our DFT code holds a lanthanide's 4f shell in the core, it uses pslibrary's PAW files with an added f projector. That projector was set by agreement with VASP, so a repeat in VASP isn't wholly independent. Our DFT code often warns that a k-mesh, which is shifted off Γ, lacks the crystal's symmetry. For 107 bulk crystals with that warning, the HSE06 gaps were within 0.1 eV of VASP's. Its effect on the slabs is untested.", "warnings": ["The 4f electrons of Tm are held in the core, as for a trivalent atom, by pslibrary's PAW files with an added f projector that was set by agreement with VASP.", "Nothing tests how far the two crystals would react in time, or whether this interface could be grown. Other faces, endings or oxygen contents can give very different values."], "caution": "Some of these results are doubtful; see the notes after them.", "substrate": {"formula": "MgSc2S4", "space_group": "Fd-3m", "lattice_lengths_A": [10.634, 10.634, 10.634], "face": "(100)", "cells_in_the_ending": 1, "outer_planes_before_relaxing": "ScS₂, Mg at 1.4 Å, Sc₂S₄ at 2.7 Å (the cut goes through a plane of Sc₂S₄, and leaves it partly filled, with ScS₂)", "on_the_relaxed_bare_face": "each element's outermost atom lies at a depth of 0.0 Å for S, 1.3 Å for Sc and 1.5 Å for Mg", "hse06_gap_eV": 2.61, "r2scan_rvv10_gap_without_spin_orbit_coupling_eV": 1.96, "spin_orbit_coupling_included": false, "bare_ionisation_energy_eV": 7.74, "bare_electron_affinity_eV": 5.13}, "film": {"formula": "TmOI", "space_group": "P4/nmm", "lattice_lengths_A": [3.853, 3.853, 9.14], "face": "(001)", "cells_in_the_ending": 1, "outer_planes_before_relaxing": "I, Tm at 1.9 Å, O₂ at 3.0 Å", "on_the_relaxed_bare_face": "each element's outermost atom lies at a depth of 0.0 Å for I, 1.9 Å for Tm and 3.0 Å for O", "note": "The lattice lengths are the unstrained crystal's, and the bare levels the strained film's.", "hse06_gap_eV": 4.01, "r2scan_rvv10_gap_without_spin_orbit_coupling_eV": 3.72, "spin_orbit_coupling_included": true, "bare_ionisation_energy_eV": 6.31, "bare_electron_affinity_eV": 2.3}, "fit": "4 cells of TmOI(001) on 1 of MgSc₂S₄(100), with [010] along [011], in 56.5 Å² and 97 atoms; the film is strained by −2.4% and −2.4% in the plane and +2.6% along its normal", "values": {"valence_offset_eV": 1.22, "conduction_offset_eV": 2.63, "work_of_separation_J_per_m2": 0.18, "shortest_distance_across_A": 3.78, "interface_dipole_eV": -0.21, "alignment": "staggered (type II), with the lower conduction edge in MgSc₂S₄ and the higher valence edge in TmOI"}, "standard_errors": {}, "definitions": {"valence_offset_eV": "The film's valence edge less the substrate's.", "conduction_offset_eV": "The film's conduction edge less the substrate's.", "work_of_separation_J_per_m2": "The energy to part the interface into two relaxed slabs, with the film still strained.", "shortest_distance_across_A": "The shortest distance between an atom of the substrate and one of the film.", "interface_dipole_eV": "How far joining raises the film's levels against the substrate's, from where a common vacuum level puts them."}, "search": ["the learned potential PET-MAD, with D3's dispersion, relaxed 32 placings, and has a work of separation of 0.18 J/m² for this one", "MgSc₂S₄ ends, before relaxing and in one cell of its face, in ScS₂, Mg at 1.4 Å, Sc₂S₄ at 2.7 Å (the cut goes through a plane of Sc₂S₄, and leaves it partly filled, with ScS₂)", "TmOI ends, before relaxing and in one cell of its face, in I, Tm at 1.9 Å, O₂ at 3.0 Å", "the potential has no spin, and was given Y in place of Tm"], "other_endings": [], "bonding": "shortest distance across 3.78 Å (I–S, the film's atom first); contacts within 1.17 times their covalent radii and 0.7 Å of both atoms' shortest: none", "structure": {"cell_A": [[7.52, 0.0, 0.0], [0.0, 7.52, 0.0], [0.0, 0.0, 51.2]], "symbols": "S Sc S Mg S S Sc Sc S S Mg S S Sc Sc S S Mg S S Sc Sc S S Mg S S Sc Sc S S Mg S S Sc Sc S S Mg S S Sc Sc S S Mg S Sc S I Tm O O Tm I I Tm O O Tm I I Tm O O Tm I I Tm O O Tm I I Tm O O Tm I I Tm O O Tm I I Tm O O Tm I I Tm O O Tm I", "substrate_atoms": 49, "positions_from_the_learned_potential_A": [[5.63, 0.38, 6.8], [3.73, 0.36, 8.09], [1.78, 1.71, 7.53], [7.42, 0.27, 8.31], [3.67, 5.58, 9.47], [3.92, 1.96, 10.05], [1.82, 3.39, 9.57], [5.59, 3.92, 10.04], [7.28, 2.04, 10.04], [0.04, 5.49, 9.72], [3.81, 7.32, 11.29], [5.8, 3.9, 12.49], [1.83, 3.77, 12.26], [0.12, 5.68, 12.41], [0.02, 1.95, 12.52], [1.79, 0.05, 12.56], [5.83, 7.51, 12.58], [3.76, 3.76, 13.8], [-0.0, 1.77, 15.05], [-0.0, 5.75, 15.05], [5.64, -0.0, 15.13], [1.88, -0.0, 15.13], [3.76, 5.75, 15.21], [3.76, 1.77, 15.21], [-0.0, 3.76, 16.46], [1.99, -0.0, 17.71], [5.53, -0.0, 17.71], [3.76, 1.88, 17.79], [3.76, 5.64, 17.79], [5.53, 3.76, 17.87], [1.99, 3.76, 17.87], [0.0, 0.0, 19.12], [3.72, 5.54, 20.36], [3.76, 2.07, 20.34], [1.8, 3.78, 20.39], [5.59, 3.87, 20.5], [7.38, 2.03, 20.45], [7.5, 5.58, 20.66], [3.98, 0.05, 21.63], [5.79, 3.8, 23.23], [1.72, 3.54, 22.86], [0.35, 5.58, 23.34], [7.38, 1.84, 22.91], [1.8, 0.13, 22.83], [5.69, 7.45, 23.48], [3.49, 3.7, 24.57], [2.03, 5.54, 25.4], [3.36, 7.48, 24.82], [3.08, 1.9, 26.02], [2.94, 1.84, 44.4], [4.82, 3.72, 42.46], [2.94, 3.72, 41.31], [4.82, 1.84, 41.31], [2.94, 1.84, 40.16], [4.82, 3.72, 38.24], [2.94, 1.84, 34.91], [4.82, 3.72, 32.95], [2.94, 3.72, 31.82], [4.82, 1.84, 31.81], [2.93, 1.84, 30.65], [4.83, 3.73, 28.74], [6.7, 1.84, 44.4], [1.06, 3.72, 42.46], [6.7, 3.72, 41.31], [1.06, 1.84, 41.31], [6.7, 1.84, 40.16], [1.06, 3.72, 38.24], [6.7, 1.84, 34.91], [1.06, 3.72, 32.96], [6.7, 3.72, 31.83], [1.06, 1.84, 31.83], [6.71, 1.84, 30.66], [1.05, 3.72, 28.75], [2.94, 5.6, 44.4], [4.82, 7.48, 42.46], [2.94, 7.48, 41.31], [4.82, 5.6, 41.31], [2.94, 5.6, 40.16], [4.82, 7.48, 38.24], [2.94, 5.6, 34.91], [4.82, 7.48, 32.95], [2.94, 7.48, 31.81], [4.82, 5.6, 31.82], [2.94, 5.6, 30.66], [4.84, 7.46, 28.73], [6.7, 5.6, 44.4], [1.06, 7.48, 42.46], [6.7, 7.48, 41.31], [1.06, 5.6, 41.31], [6.7, 5.6, 40.16], [1.06, 7.48, 38.24], [6.7, 5.6, 34.91], [1.06, 7.48, 32.96], [6.7, 7.48, 31.82], [1.06, 5.6, 31.83], [6.7, 5.6, 30.66], [1.06, 7.48, 28.75]], "relaxed_positions_A": [[5.63, 0.38, 6.8], [3.73, 0.36, 8.09], [1.78, 1.71, 7.53], [7.42, 0.27, 8.31], [3.67, 5.58, 9.47], [3.92, 1.96, 10.05], [1.82, 3.39, 9.57], [5.59, 3.92, 10.04], [7.28, 2.04, 10.04], [0.04, 5.49, 9.72], [3.81, 7.32, 11.29], [5.8, 3.9, 12.49], [1.83, 3.77, 12.26], [0.12, 5.68, 12.41], [0.02, 1.95, 12.52], [1.79, 0.05, 12.56], [5.83, 7.51, 12.58], [3.76, 3.76, 13.8], [0.0, 1.77, 15.05], [0.0, 5.75, 15.05], [5.64, 0.0, 15.13], [1.88, 0.0, 15.13], [3.76, 5.75, 15.21], [3.76, 1.77, 15.21], [0.0, 3.76, 16.46], [1.99, 0.0, 17.71], [5.53, 0.0, 17.71], [3.76, 1.88, 17.79], [3.76, 5.64, 17.79], [5.53, 3.76, 17.87], [1.99, 3.76, 17.87], [0.0, 0.0, 19.12], [3.71, 5.55, 20.36], [3.75, 2.07, 20.34], [1.8, 3.8, 20.4], [5.59, 3.87, 20.53], [7.37, 2.03, 20.46], [7.49, 5.59, 20.66], [4.0, 0.06, 21.64], [5.79, 3.81, 23.24], [1.73, 3.55, 22.86], [0.36, 5.6, 23.37], [7.4, 1.84, 22.94], [1.81, 0.13, 22.84], [5.69, 7.46, 23.5], [3.49, 3.71, 24.59], [1.99, 5.55, 25.42], [3.35, 7.49, 24.84], [3.02, 1.9, 26.01], [2.93, 1.84, 44.29], [4.81, 3.72, 42.35], [2.93, 3.72, 41.2], [4.81, 1.84, 41.19], [2.94, 1.84, 40.05], [4.82, 3.72, 38.13], [2.94, 1.84, 34.79], [4.81, 3.71, 32.89], [2.94, 3.71, 31.79], [4.81, 1.84, 31.78], [2.93, 1.84, 30.69], [4.83, 3.72, 28.79], [6.69, 1.84, 44.29], [1.05, 3.72, 42.35], [6.69, 3.72, 41.2], [1.05, 1.84, 41.19], [6.69, 1.84, 40.05], [1.06, 3.72, 38.13], [6.7, 1.84, 34.79], [1.06, 3.72, 32.89], [6.7, 3.71, 31.8], [1.06, 1.84, 31.8], [6.7, 1.84, 30.7], [1.05, 3.72, 28.8], [2.93, 5.6, 44.29], [4.81, 7.48, 42.35], [2.93, 7.48, 41.2], [4.81, 5.6, 41.19], [2.94, 5.6, 40.05], [4.82, 7.48, 38.13], [2.94, 5.6, 34.79], [4.81, 7.48, 32.88], [2.94, 7.48, 31.79], [4.81, 5.6, 31.79], [2.93, 5.59, 30.7], [4.82, 7.45, 28.77], [6.69, 5.6, 44.29], [1.05, 7.48, 42.35], [6.69, 7.48, 41.2], [1.05, 5.6, 41.19], [6.69, 5.6, 40.05], [1.06, 7.48, 38.13], [6.7, 5.6, 34.79], [1.06, 7.48, 32.89], [6.7, 7.48, 31.79], [1.06, 5.6, 31.8], [6.7, 5.59, 30.7], [1.04, 7.48, 28.8]], "largest_force_eV_per_A": 0.016}, "notes_on_the_results": {"warnings": ["MgSc₂S₄'s bare levels, and so the dipole, are those of its partly filled plane, and may be far from a real surface's. So may the line-up, where the crystals hardly bond.", "In the slab of TmOI, the elements' potentials have shifted from the bulk's by amounts that differ by 0.31 eV, and their mean places its edges.", "The joined cell has rearranged, moving an atom of S in MgSc₂S₄ by 2.0 Å, and another search could end elsewhere.", "Alone, the slab of MgSc₂S₄ has rearranged, moving an atom of S by 2.0 Å, much as in the joined cell. Its bare levels are that slab's, and the work is measured against it."]}, "run_times": ["structure search with the learned potential PET-MAD and D3 (97 atoms): 272 s on 16 vCPUs (AMD EPYC).", "r²SCAN+rVV10 potentials and edges of a bulk crystal in our DFT code, 2 runs (6 to 14 atoms): 6 to 10 s each on 16 vCPUs (AMD EPYC).", "HSE06 band edges of a bulk crystal in our DFT code (14 atoms): 12 s on 16 vCPUs (AMD EPYC).", "HSE06 band edges of a bulk crystal in our DFT code (6 atoms): 29 s on 16 vCPUs (AMD EPYC).", "r²SCAN+rVV10 relaxation of a slab in our DFT code, 3 runs (48 to 97 atoms): 33 to 135 s each on 16 vCPUs (AMD EPYC).", "r²SCAN+rVV10 single point of a slab in our DFT code, 3 runs (48 to 97 atoms): 30 to 247 s each on 16 vCPUs (Intel Xeon)."]}